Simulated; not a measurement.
{"series": "Pairs of Si on a site of Al with a defect on a site of Al in α-Al2O3, at the charge -2", "what_changes": "the partner", "about": "These values are gathered from the members' own records, and the series may have further members that aren't given here. A pair of members is compared in the methods that have both. The methods disagree on it if two put it in opposite orders, each by more than any stated margin, and it's otherwise too close to tell if one is within that margin. Signs are counted likewise. A percentage is null where the mean size is within the margin. Agreement between methods doesn't show that they're right.", "quantities": [{"quantity": "the relaxation volume with the Fermi level tied to the valence band's edge, in Å³", "methods_and_checks": ["Plane-wave PAW DFT, from supercells' stresses, with each method on its own lattice. Against measurements, and as a share of their mean size, HSE06 missed the volumes of 12 dopants in Si, Ge, GaAs and diamond by 20% on average, the pressure shifts of 16 levels in Si, Ge, GaAs and InP by 19%, and the traceless dipoles of 6 defects in Si and diamond by 26%, with every clear sign right. Most of those levels' shifts are largely the band's own. No other host was checked, and so no oxide or nitride."], "members": [{"member": "Ca on a site of Al", "HSE06": 22.1, "DD-r²SCAN": 21.7, "r²SCAN": 21.9}, {"member": "Ge on a site of Al", "HSE06": 24.0, "DD-r²SCAN": 23.3, "r²SCAN": 23.8}, {"member": "Hf on a site of Al", "HSE06": 26.4, "DD-r²SCAN": 25.8, "r²SCAN": 26.3}, {"member": "Mg on a site of Al", "note": "In the search this pair lay above its separated parts at every Fermi level, so it isn't bound, and would last only while they can't move.", "HSE06": 14.1, "DD-r²SCAN": 13.6, "r²SCAN": 13.9, "HSEsol": 13.3}, {"member": "Si on a site of Al", "HSE06": 21.5, "DD-r²SCAN": 20.9, "r²SCAN": 21.4}, {"member": "Zn on a site of Al", "note": "In the search this pair lay above its separated parts at every Fermi level, so it isn't bound, and would last only while they can't move.", "HSE06": 15.1, "DD-r²SCAN": 14.7, "r²SCAN": 14.9}, {"member": "Zr on a site of Al", "HSE06": 26.6, "DD-r²SCAN": 26.2, "r²SCAN": 26.9}, {"member": "a vacancy of Al", "HSE06": 0.7, "DD-r²SCAN": 0.5, "r²SCAN": 0.4}], "agreement": {"margin": 0.7, "all methods": {"on_each_member's_sign": {"agree": 7, "disagree": 0, "too_close_to_tell": 1}, "on_each_pair's_order": {"agree": 26, "disagree": 0, "too_close_to_tell": 2}}, "DD-r²SCAN against HSE06": {"on_each_member's_sign": {"agree": 7, "disagree": 0, "too_close_to_tell": 1}, "on_each_pair's_order": {"agree": 26, "disagree": 0, "too_close_to_tell": 2}, "mean_difference": -0.475, "mean_absolute_difference_as_percent_of_the_mean_size": 2.5, "mean_absolute_difference_in_changes_between_members_as_percent_of_their_mean_size": 1.9}, "r²SCAN against HSE06": {"on_each_member's_sign": {"agree": 7, "disagree": 0, "too_close_to_tell": 1}, "on_each_pair's_order": {"agree": 26, "disagree": 0, "too_close_to_tell": 2}, "mean_difference": -0.125, "mean_absolute_difference_as_percent_of_the_mean_size": 1.1, "mean_absolute_difference_in_changes_between_members_as_percent_of_their_mean_size": 1.9}}}]}